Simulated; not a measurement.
{"material": "Fm-3m SrO(100) on P4mm PbTiO₃(100)", "family": "junctions of semiconductors and insulators", "design": {"substrate": "PbTiO3", "film": "SrO", "fit": 1}, "method": "One abrupt interface between two stoichiometric slabs in vacuum, at 0 K, with the film strained to the substrate. Indices are on the axes of each space group's standard setting. Each crystal was relaxed beforehand in r²SCAN+rVV10 in VASP. The learned potential PET-MAD ranked its faces and endings, and with D3 chose the arrangement, and but for magnetic metals and some other magnets set the film's thinning and inner displacements and each slab's far face, which DFT holds as they are. r²SCAN+rVV10 in our DFT code (PAW, 480 eV, dipole correction) relaxed up to 6 Å on each side of the interface, and the same atoms of each slab alone, for up to three pairs of endings. The values are those of the pair with the highest work of separation less the cost of its two cuts, which is the potential's less what the bare slabs gain in DFT. Band edges are those of the unstrained bulk crystals in HSE06, plus any spin–orbit shift from r²SCAN in VASP, lined up by the atoms' potentials in each slab's middle, and followed to the interface along any field there.", "check_against_measurements": {"summary": "The valence offsets were compared with published measurements on 103 pairs, whatever face was measured, and the conduction offsets on 40, many of them derived from measured gaps. They were 0.91 and 0.93 eV off (root mean square). Half of the valence offsets were within 0.38 eV, but 19 missed by over 1 eV, and the worst by 3.9 eV. Sorted afterwards, those with a face that is said to be made neutral by a partly filled plane, or with a warning of a field, did no better than predicting no change, and those with a gap of over 6 eV were about 1.2 eV off. The work and the dipole are unchecked. About a fifth of the library was added after this comparison: most of its magnets, ordered alloys and semimetals, every crystal of over 24 atoms, and those with Pr, Nd or a noble gas.", "properties": {"valence offset": {"bar": "missed, with a mean error in a change of 0.92 eV, against a bar of 0.35 and 1.76 for predicting no change", "least_change_taken_as_resolved": "0.95 eV"}, "conduction offset": {"bar": "missed, with a mean error in a change of 0.70 eV, against a bar of 0.35 and 1.42 for predicting no change", "least_change_taken_as_resolved": "0.95 eV"}}}, "known_limit": "Our DFT code often warns that a k-mesh, which is shifted off Γ, lacks the crystal's symmetry. For 107 bulk crystals with that warning, the HSE06 gaps were within 0.1 eV of VASP's. Its effect on the slabs is untested.", "warnings": ["Nothing tests how far the two crystals would react in time, or whether this interface could be grown. Other faces, endings or oxygen contents can give very different values."], "substrate": {"formula": "PbTiO3", "space_group": "P4mm", "lattice_lengths_A": [3.895, 3.895, 4.133], "face": "(100)", "cells_in_the_ending": 1, "outer_planes_before_relaxing": "TiO₂, PbO at 1.9 Å", "on_the_relaxed_bare_face": "each element's outermost atom lies at a depth of 0.0 Å for O, 0.2 Å for Ti and 1.7 Å for Pb", "hse06_gap_eV": 2.86, "r2scan_rvv10_gap_without_spin_orbit_coupling_eV": 2.0, "spin_orbit_coupling_included": true, "bare_ionisation_energy_eV": 6.2, "bare_electron_affinity_eV": 3.35}, "film": {"formula": "SrO", "space_group": "Fm-3m", "lattice_lengths_A": [5.149, 5.149, 5.149], "face": "(100)", "cells_in_the_ending": 1, "outer_planes_before_relaxing": "SrO, SrO at 2.6 Å", "on_the_relaxed_bare_face": "each element's outermost atom lies at a depth of 0.0 Å for Sr and 0.1 Å for O", "note": "The lattice lengths are the unstrained crystal's, and the bare levels the strained film's.", "hse06_gap_eV": 4.77, "r2scan_rvv10_gap_without_spin_orbit_coupling_eV": 3.75, "spin_orbit_coupling_included": true, "bare_ionisation_energy_eV": 4.66, "bare_electron_affinity_eV": -0.11}, "fit": "5 cells of SrO(100) on 4 of PbTiO₃(100), with [031] along [010], in 64.4 Å² and 170 atoms; the film is strained by +1.5% and −4.3% in the plane and +1.0% along its normal", "values": {"valence_offset_eV": -0.59, "conduction_offset_eV": 1.33, "work_of_separation_J_per_m2": 1.15, "shortest_distance_across_A": 1.88, "interface_dipole_eV": -2.13, "alignment": "straddling (type I), with the lower conduction edge in PbTiO₃ and the higher valence edge in PbTiO₃"}, "standard_errors": {}, "definitions": {"valence_offset_eV": "The film's valence edge less the substrate's.", "conduction_offset_eV": "The film's conduction edge less the substrate's.", "work_of_separation_J_per_m2": "The energy to part the interface into two relaxed slabs, with the film still strained.", "shortest_distance_across_A": "The shortest distance between an atom of the substrate and one of the film.", "interface_dipole_eV": "How far joining raises the film's levels against the substrate's, from where a common vacuum level puts them."}, "search": ["the learned potential PET-MAD, with D3's dispersion, relaxed 32 placings of 2 pairs of endings, and has a work of separation of 1.17 J/m² for this one", "PbTiO₃ ends, before relaxing and in one cell of its face, in TiO₂, PbO at 1.9 Å", "SrO ends, before relaxing and in one cell of its face, in SrO, SrO at 2.6 Å"], "other_endings": ["in the same DFT with PbTiO₃ ending in PbO, TiO₂ at 1.9 Å, which ranks 0.60 J/m² behind: valence offset −0.38 eV, conduction offset +1.54 eV, dipole −0.89 eV and work of separation 0.57 J/m², with a bare ionisation energy of 5.17 eV for PbTiO₃ and O–Pb nearest across (its joined cell's furthest atom, of Pb, moved 0.49 Å)"], "bonding": "shortest distance across 1.88 Å (O–Ti, the film's atom first); contacts within 1.17 times their covalent radii and 0.7 Å of both atoms' shortest: O–Ti 3.1 per nm² at 1.88–1.90 Å, Sr–O 12.4 per nm² at 2.52–2.80 Å, Sr–Ti 3.1 per nm² at 3.18 Å", "structure": {"cell_A": [[7.791, 0.0, 0.0], [0.0, 8.266, 0.0], [0.0, 0.0, 50.4]], "symbols": "Pb O Ti O O Pb O Ti O O Pb O Ti O O Pb O Ti O O Pb O Ti O O Pb O Ti O O Pb O Ti O O Pb O Ti O O Pb O Ti O O Pb O Ti O O Pb O Ti O O Pb O Ti O O Pb O Ti O O Pb O Ti O O Pb O Ti O O Pb O Ti O O Pb O Ti O O Pb O Ti O O Pb O Ti O O Pb O Ti O O Sr O Sr O Sr O Sr O Sr O Sr O Sr O Sr O Sr O Sr O Sr O Sr O Sr O Sr O Sr O Sr O Sr O Sr O Sr O Sr O Sr O Sr O Sr O Sr O Sr O Sr O Sr O Sr O Sr O Sr O Sr O Sr O Sr O Sr O Sr O", "substrate_atoms": 100, "positions_from_the_learned_potential_A": [[0.01, 8.09, 7.36], [1.95, 2.58, 7.35], [1.95, 2.21, 9.2], [1.94, 0.44, 9.21], [7.79, 2.58, 9.23], [0.01, 8.25, 11.23], [1.94, 2.56, 11.2], [1.95, 2.23, 13.14], [1.95, 0.44, 13.14], [0.0, 2.54, 13.14], [0.0, 0.02, 15.08], [1.95, 2.54, 15.08], [1.95, 2.23, 17.03], [1.95, 0.44, 17.03], [0.0, 2.54, 17.03], [0.0, 0.02, 18.98], [1.95, 2.54, 18.98], [1.93, 2.24, 20.9], [1.93, 0.46, 20.87], [7.77, 2.54, 20.92], [7.74, 0.02, 22.75], [1.84, 2.37, 22.89], [1.83, 1.95, 24.65], [1.99, 0.2, 24.87], [0.01, 2.42, 25.06], [0.01, 3.96, 7.36], [1.95, 6.71, 7.35], [1.95, 6.35, 9.2], [1.94, 4.57, 9.21], [7.79, 6.71, 9.23], [0.01, 4.12, 11.23], [1.94, 6.69, 11.2], [1.95, 6.36, 13.14], [1.95, 4.58, 13.14], [0.0, 6.68, 13.14], [0.0, 4.15, 15.08], [1.95, 6.68, 15.08], [1.95, 6.36, 17.03], [1.95, 4.58, 17.03], [0.0, 6.68, 17.03], [0.0, 4.15, 18.98], [1.95, 6.68, 18.98], [1.96, 6.3, 20.85], [1.96, 4.55, 20.89], [0.01, 6.69, 20.9], [7.69, 4.23, 23.39], [2.0, 6.61, 22.76], [2.14, 6.42, 24.53], [1.95, 4.67, 24.9], [0.12, 6.66, 24.78], [3.9, 8.09, 7.36], [5.84, 2.58, 7.35], [5.85, 2.21, 9.2], [5.84, 0.44, 9.21], [3.89, 2.58, 9.23], [3.9, 8.25, 11.23], [5.84, 2.56, 11.2], [5.84, 2.23, 13.14], [5.84, 0.44, 13.14], [3.9, 2.54, 13.14], [3.9, 0.02, 15.08], [5.84, 2.54, 15.08], [5.84, 2.23, 17.03], [5.84, 0.44, 17.03], [3.9, 2.54, 17.03], [3.9, 0.02, 18.98], [5.84, 2.54, 18.98], [5.88, 2.33, 20.97], [5.85, 0.53, 21.0], [3.87, 2.58, 20.98], [4.08, 0.05, 22.8], [5.76, 2.64, 23.01], [5.59, 2.29, 25.02], [5.7, 0.53, 24.84], [3.64, 2.48, 24.91], [3.9, 3.96, 7.36], [5.84, 6.71, 7.35], [5.85, 6.35, 9.2], [5.84, 4.57, 9.21], [3.89, 6.71, 9.23], [3.9, 4.12, 11.23], [5.84, 6.69, 11.2], [5.84, 6.36, 13.14], [5.84, 4.58, 13.14], [3.9, 6.68, 13.14], [3.9, 4.15, 15.08], [5.84, 6.68, 15.08], [5.84, 6.36, 17.03], [5.84, 4.58, 17.03], [3.9, 6.68, 17.03], [3.9, 4.15, 18.98], [5.84, 6.68, 18.98], [5.85, 6.32, 20.93], [5.83, 4.56, 20.95], [3.92, 6.67, 20.9], [3.9, 4.14, 22.96], [5.91, 6.74, 22.86], [6.04, 6.58, 24.99], [5.88, 4.73, 25.01], [3.97, 6.71, 24.78], [1.01, 6.77, 43.05], [0.23, 4.28, 42.97], [0.23, 4.29, 40.48], [1.01, 6.77, 40.47], [1.01, 6.77, 37.88], [0.23, 4.29, 37.88], [0.23, 4.29, 35.28], [1.01, 6.77, 35.28], [1.01, 6.77, 32.68], [0.23, 4.29, 32.68], [0.28, 4.29, 30.13], [0.94, 6.83, 30.01], [0.83, 6.63, 27.44], [0.22, 4.3, 27.76], [2.57, 3.46, 43.05], [1.79, 0.98, 42.97], [1.79, 0.99, 40.48], [2.57, 3.46, 40.47], [2.57, 3.46, 37.88], [1.79, 0.98, 37.88], [1.79, 0.98, 35.28], [2.57, 3.46, 35.28], [2.57, 3.46, 32.68], [1.79, 0.98, 32.68], [1.87, 1.01, 30.0], [2.64, 3.49, 30.11], [2.55, 3.7, 27.2], [1.99, 1.28, 27.55], [5.69, 5.12, 43.05], [4.91, 2.63, 42.97], [4.91, 2.64, 40.48], [5.69, 5.12, 40.47], [5.69, 5.12, 37.88], [4.91, 2.64, 37.88], [4.91, 2.64, 35.28], [5.69, 5.12, 35.28], [5.69, 5.12, 32.68], [4.91, 2.64, 32.68], [4.89, 2.59, 30.14], [5.68, 5.09, 30.08], [5.6, 4.83, 27.55], [5.3, 2.45, 26.88], [7.25, 1.81, 43.05], [6.46, 7.59, 42.97], [6.47, 7.6, 40.48], [7.24, 1.81, 40.47], [7.25, 1.81, 37.88], [6.47, 7.6, 37.88], [6.47, 7.6, 35.28], [7.25, 1.81, 35.28], [7.25, 1.81, 32.68], [6.47, 7.6, 32.68], [6.42, 7.58, 30.16], [7.23, 1.75, 30.04], [7.54, 1.9, 27.51], [6.16, 7.01, 26.81], [4.13, 0.16, 43.05], [3.35, 5.94, 42.97], [3.35, 5.95, 40.48], [4.13, 0.16, 40.47], [4.13, 0.16, 37.88], [3.35, 5.94, 37.88], [3.35, 5.94, 35.28], [4.13, 0.16, 35.28], [4.13, 0.16, 32.68], [3.35, 5.94, 32.68], [3.32, 5.99, 30.04], [4.17, 0.19, 30.18], [3.94, 0.04, 26.83], [3.18, 6.01, 27.63]], "relaxed_positions_A": [[0.01, 8.09, 7.36], [1.95, 2.58, 7.35], [1.95, 2.21, 9.2], [1.94, 0.44, 9.21], [7.79, 2.58, 9.23], [0.01, 8.25, 11.23], [1.94, 2.56, 11.2], [1.95, 2.23, 13.14], [1.95, 0.44, 13.14], [0.0, 2.54, 13.14], [0.0, 0.02, 15.08], [1.95, 2.54, 15.08], [1.95, 2.23, 17.03], [1.95, 0.44, 17.03], [0.0, 2.54, 17.03], [0.0, 0.02, 18.98], [1.95, 2.54, 18.98], [1.93, 2.24, 20.9], [1.94, 0.46, 20.87], [7.77, 2.54, 20.92], [7.73, 0.01, 22.78], [1.85, 2.39, 22.89], [1.83, 1.93, 24.65], [1.99, 0.18, 24.92], [0.03, 2.42, 25.06], [0.01, 3.96, 7.36], [1.95, 6.71, 7.35], [1.95, 6.35, 9.2], [1.94, 4.57, 9.21], [7.79, 6.71, 9.23], [0.01, 4.12, 11.23], [1.94, 6.69, 11.2], [1.95, 6.36, 13.14], [1.95, 4.58, 13.14], [0.0, 6.68, 13.14], [0.0, 4.15, 15.08], [1.95, 6.68, 15.08], [1.95, 6.36, 17.03], [1.95, 4.58, 17.03], [0.0, 6.68, 17.03], [0.0, 4.15, 18.98], [1.95, 6.68, 18.98], [1.96, 6.31, 20.86], [1.96, 4.55, 20.89], [0.01, 6.68, 20.9], [7.7, 4.24, 23.39], [2.0, 6.63, 22.77], [2.15, 6.43, 24.54], [1.94, 4.68, 24.91], [0.11, 6.65, 24.77], [3.9, 8.09, 7.36], [5.84, 2.58, 7.35], [5.85, 2.21, 9.2], [5.84, 0.44, 9.21], [3.89, 2.58, 9.23], [3.9, 8.25, 11.23], [5.84, 2.56, 11.2], [5.84, 2.23, 13.14], [5.84, 0.44, 13.14], [3.9, 2.54, 13.14], [3.9, 0.02, 15.08], [5.84, 2.54, 15.08], [5.84, 2.23, 17.03], [5.84, 0.44, 17.03], [3.9, 2.54, 17.03], [3.9, 0.02, 18.98], [5.84, 2.54, 18.98], [5.88, 2.33, 20.98], [5.85, 0.52, 21.0], [3.87, 2.57, 20.98], [4.07, 0.06, 22.79], [5.76, 2.63, 23.0], [5.58, 2.3, 25.01], [5.7, 0.54, 24.84], [3.63, 2.49, 24.91], [3.9, 3.96, 7.36], [5.84, 6.71, 7.35], [5.85, 6.35, 9.2], [5.84, 4.57, 9.21], [3.89, 6.71, 9.23], [3.9, 4.12, 11.23], [5.84, 6.69, 11.2], [5.84, 6.36, 13.14], [5.84, 4.58, 13.14], [3.9, 6.68, 13.14], [3.9, 4.15, 15.08], [5.84, 6.68, 15.08], [5.84, 6.36, 17.03], [5.84, 4.58, 17.03], [3.9, 6.68, 17.03], [3.9, 4.15, 18.98], [5.84, 6.68, 18.98], [5.85, 6.32, 20.94], [5.83, 4.56, 20.95], [3.92, 6.67, 20.9], [3.89, 4.14, 22.96], [5.9, 6.73, 22.86], [6.03, 6.57, 24.98], [5.88, 4.72, 25.01], [3.98, 6.71, 24.78], [1.01, 6.76, 43.04], [0.23, 4.28, 42.96], [0.23, 4.29, 40.47], [1.01, 6.76, 40.46], [1.01, 6.77, 37.87], [0.23, 4.29, 37.87], [0.23, 4.29, 35.27], [1.01, 6.77, 35.27], [1.01, 6.77, 32.67], [0.23, 4.29, 32.67], [0.28, 4.28, 30.13], [0.94, 6.82, 30.01], [0.83, 6.63, 27.43], [0.21, 4.29, 27.76], [2.57, 3.46, 43.04], [1.79, 0.97, 42.96], [1.79, 0.98, 40.47], [2.57, 3.46, 40.46], [2.57, 3.46, 37.87], [1.79, 0.98, 37.87], [1.79, 0.98, 35.27], [2.57, 3.46, 35.27], [2.57, 3.46, 32.67], [1.79, 0.98, 32.67], [1.87, 1.0, 30.0], [2.64, 3.49, 30.1], [2.54, 3.7, 27.19], [1.99, 1.29, 27.56], [5.69, 5.11, 43.04], [4.9, 2.63, 42.96], [4.91, 2.63, 40.47], [5.68, 5.11, 40.46], [5.69, 5.11, 37.87], [4.91, 2.63, 37.87], [4.91, 2.63, 35.27], [5.69, 5.11, 35.27], [5.69, 5.11, 32.67], [4.91, 2.63, 32.67], [4.9, 2.58, 30.13], [5.67, 5.08, 30.07], [5.6, 4.83, 27.54], [5.29, 2.46, 26.88], [7.24, 1.8, 43.04], [6.46, 7.58, 42.96], [6.46, 7.59, 40.47], [7.24, 1.8, 40.46], [7.24, 1.81, 37.87], [6.47, 7.59, 37.87], [6.47, 7.59, 35.27], [7.24, 1.81, 35.27], [7.24, 1.81, 32.67], [6.47, 7.59, 32.67], [6.42, 7.57, 30.14], [7.23, 1.74, 30.03], [7.53, 1.88, 27.51], [6.16, 7.01, 26.81], [4.13, 0.15, 43.04], [3.35, 5.93, 42.96], [3.35, 5.94, 40.47], [4.13, 0.15, 40.46], [4.13, 0.15, 37.87], [3.35, 5.94, 37.87], [3.35, 5.94, 35.27], [4.13, 0.15, 35.27], [4.13, 0.15, 32.67], [3.35, 5.94, 32.67], [3.32, 5.99, 30.04], [4.17, 0.18, 30.17], [3.94, 0.06, 26.83], [3.16, 6.02, 27.62]], "largest_force_eV_per_A": 0.038}, "run_times": ["structure search with the learned potential PET-MAD and D3 (170 atoms): 375 s on 16 vCPUs (AMD EPYC).", "r²SCAN+rVV10 potentials and edges of a bulk crystal in our DFT code, 2 runs (2 to 5 atoms): 4 to 6 s each on 16 vCPUs (AMD EPYC, Intel Xeon).", "HSE06 band edges of a bulk crystal in our DFT code, 2 runs (2 to 5 atoms): 6 to 10 s each on 16 vCPUs (AMD EPYC, Intel Xeon).", "r²SCAN+rVV10 relaxation of a slab in our DFT code, 5 runs (70 to 170 atoms): 36 to 364 s each on 16 vCPUs (AMD EPYC).", "r²SCAN+rVV10 single point of a slab in our DFT code, 5 runs (70 to 170 atoms): 38 to 666 s each on 16 vCPUs (AMD EPYC, Intel Xeon)."]}